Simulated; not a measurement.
{"material": "Pm-3m CoGa(110) on F-43m InP(110)", "family": "metals on semiconductors and insulators", "design": {"substrate": "InP", "film": "CoGa", "fit": 1}, "method": "One abrupt interface between two stoichiometric slabs in vacuum, at 0 K, with the film strained to the substrate. Indices are on the axes of each space group's standard setting. Each crystal was relaxed beforehand in r²SCAN+rVV10 in VASP. The learned potential PET-MAD ranked its faces and endings, and with D3 chose the arrangement, and but for magnetic metals and some other magnets set the film's thinning and inner displacements and each slab's far face, which DFT holds as they are. r²SCAN+rVV10 in our DFT code (PAW, 480 eV, dipole correction) relaxed up to 6 Å on each side of the interface, and the same atoms of each slab alone, for up to three pairs of endings. The values are those of the pair with the highest work of separation less the cost of its two cuts, which is the potential's less what the bare slabs gain in DFT. Band edges are those of the unstrained bulk crystals in HSE06, plus any spin–orbit shift from r²SCAN in VASP, lined up by the atoms' potentials in each slab's middle, and followed to the interface along any field there.", "check_against_measurements": {"summary": "The barriers were compared with published measurements on 249 pairs, whatever face was measured and with a pair's two barriers related by its measured gap, and were 0.45 eV off for electrons and 0.53 for holes (root mean square), with the largest misses on wide gaps. Their differences between two substrates under one metal beat predicting none, though for electrons only narrowly without the gaps of over 5 eV, but those between two metals on one substrate didn't: they were 0.44 eV off against 0.38, though 70% of those measured at 0.2 eV or more had the right sign. The works were compared with those of 62 pairs, mostly from liquid drops on ceramics or glass and then raised by 28% (the median by which the solid metals' calculated surface energies exceed their liquids' measured surface tensions), and were 0.76 J/m² too high on average, most of all on nitrides, SiC and diamond, and their differences were worse than predicting none (1.04 against 0.54 J/m²). The dipole is unchecked. Where two metals' barriers were calculated to differ by 0.65 eV or more, the measured difference was typically a third of that, so a ranking of metals is the calculation's, and may not hold in real contacts. The 25 electron barriers that were calculated at 0.6 eV or less, with 1.5 eV or more for holes, were 0.5 eV too low on average. About a fifth of the library was added after this comparison: most of its magnets, ordered alloys and semimetals, every crystal of over 24 atoms, and those with Pr, Nd or a noble gas. Eleven electron barriers with those metals, seven of them Cr's, were then 0.77 eV off, or 0.43 without Cr on BN, which was 2.2 eV too low. Three more were stopped unfinished.", "properties": {"electron barrier": {"bar": "missed, with an error in a change of substrate of 0.63 eV, against a bar of 0.40 and 1.31 for predicting no change", "least_change_taken_as_resolved": "0.65 eV"}, "hole barrier": {"bar": "missed, with an error in a change of substrate of 0.80 eV, against a bar of 0.40 and 1.71 for predicting no change", "least_change_taken_as_resolved": "0.8 eV"}}, "failed": {"a barrier's change between two metals on one substrate": "an error of 0.44 eV, against a bar of 0.40 and 0.38 for predicting no change", "work of separation": "an error in a change of 1.04 J/m², against a bar of 0.45 and 0.54 for predicting no change"}}, "known_limit": "Against measurements of liquid metals on crystals with a gap, this method's works of separation did worse than predicting no change. They are those of ideal, clean faces, and can be many times the measured ones, above all on diamond, SiC and nitrides. Our DFT code often warns that a k-mesh, which is shifted off Γ, lacks the crystal's symmetry. For 107 bulk crystals with that warning, the HSE06 gaps were within 0.1 eV of VASP's. Its effect on the slabs is untested.", "warnings": ["CoGa is taken to have no magnetic order, and so has no spin here, whether or not r²SCAN would give it a moment.", "Nothing tests how far the two crystals would react in time, or whether this interface could be grown. Other faces, endings or oxygen contents can give very different values."], "caution": "Some of these results are doubtful; see the notes after them.", "substrate": {"formula": "InP", "space_group": "F-43m", "lattice_lengths_A": [5.886, 5.886, 5.886], "face": "(110)", "cells_in_the_ending": 1, "outer_planes_before_relaxing": "InP, InP at 2.1 Å", "on_the_relaxed_bare_face": "each element's outermost atom lies at a depth of 0.0 Å for P and 0.7 Å for In", "hse06_gap_eV": 1.38, "r2scan_rvv10_gap_without_spin_orbit_coupling_eV": 1.06, "spin_orbit_coupling_included": true, "bare_ionisation_energy_eV": 5.61, "bare_electron_affinity_eV": 4.23}, "film": {"formula": "CoGa", "space_group": "Pm-3m", "lattice_lengths_A": [2.836, 2.836, 2.836], "face": "(110)", "cells_in_the_ending": 1, "outer_planes_before_relaxing": "CoGa, CoGa at 2.0 Å", "on_the_relaxed_bare_face": "each element's outermost atom lies at a depth of 0.0 Å for Ga and 0.2 Å for Co", "note": "The lattice lengths are the unstrained crystal's, and the bare levels the strained film's.", "bare_work_function_eV": 4.99}, "fit": "2 cells of CoGa(110) on 1 of InP(110), with [1-10] along [1-10], in 24.5 Å² and 46 atoms; the film is strained by +3.8% and +3.8% in the plane and −2.7% along its normal", "values": {"electron_barrier_eV": -0.04, "hole_barrier_eV": 1.42, "work_of_separation_J_per_m2": 1.79, "shortest_distance_across_A": 2.22, "interface_dipole_eV": 0.8}, "standard_errors": {"electron_barrier_eV": 0.2, "hole_barrier_eV": 0.2, "interface_dipole_eV": 0.2}, "definitions": {"electron_barrier_eV": "The substrate's conduction edge less the Fermi level.", "hole_barrier_eV": "The Fermi level less the substrate's valence edge.", "work_of_separation_J_per_m2": "The energy to part the interface into two relaxed slabs, with the film still strained.", "shortest_distance_across_A": "The shortest distance between an atom of the substrate and one of the film.", "interface_dipole_eV": "How far joining raises the film's levels against the substrate's, from where a common vacuum level puts them.", "standard_errors": "Rough allowances for tied endings, a field in a slab, charge in r²SCAN's bands or a semimetal's gap on the k-mesh. They aren't statistical, and leave out the method's own error."}, "search": ["the learned potential PET-MAD, with D3's dispersion, relaxed 32 placings, and has a work of separation of 1.81 J/m² for this one", "InP ends, before relaxing and in one cell of its face, in InP, InP at 2.1 Å", "CoGa ends, before relaxing and in one cell of its face, in CoGa, CoGa at 2.0 Å"], "other_endings": [], "bonding": "shortest distance across 2.22 Å (Co–P, the film's atom first); contacts within 1.17 times their covalent radii and 0.7 Å of both atoms' shortest: Co–P 8.2 per nm² at 2.22–2.33 Å, Ga–P 4.1 per nm² at 2.59 Å, Co–In 4.1 per nm² at 2.66 Å, Ga–In 8.2 per nm² at 2.76–2.90 Å", "structure": {"cell_A": [[4.162, 0.0, 0.0], [0.0, 5.886, 0.0], [0.0, 0.0, 46.08]], "symbols": "In P In P In P In P In P In P In P In P In P In P In P Co Ga Co Ga Co Ga Co Ga Co Ga Co Ga Co Ga Co Ga Co Ga Co Ga Co Ga Co Ga", "substrate_atoms": 22, "positions_from_the_learned_potential_A": [[4.16, 5.47, 7.23], [2.08, 4.23, 6.56], [2.08, 2.93, 8.78], [0.0, 1.47, 8.88], [0.0, 5.87, 10.98], [2.08, 4.38, 10.92], [2.08, 2.94, 13.02], [0.0, 1.47, 13.02], [0.0, 0.0, 15.11], [2.08, 4.41, 15.11], [2.08, 2.94, 17.19], [0.0, 1.47, 17.19], [0.0, 0.0, 19.27], [2.08, 4.41, 19.27], [2.08, 2.94, 21.35], [0.0, 1.47, 21.35], [0.0, 5.86, 23.38], [2.08, 4.4, 23.47], [2.05, 2.94, 25.57], [4.14, 1.47, 25.45], [0.2, 5.78, 27.38], [2.32, 4.17, 27.82], [4.03, 5.74, 39.29], [1.95, 1.32, 39.52], [1.95, 5.74, 37.41], [4.03, 1.33, 37.44], [4.03, 5.74, 35.48], [1.95, 1.33, 35.5], [1.95, 5.75, 33.55], [4.03, 1.31, 33.57], [4.0, 5.76, 31.62], [1.94, 1.31, 31.54], [1.72, 5.69, 29.54], [3.98, 1.42, 29.63], [4.03, 2.8, 39.29], [1.95, 4.27, 39.52], [1.95, 2.8, 37.41], [4.03, 4.27, 37.44], [4.03, 2.8, 35.48], [1.95, 4.27, 35.5], [1.95, 2.79, 33.55], [4.03, 4.27, 33.56], [4.05, 2.76, 31.68], [1.94, 4.3, 31.62], [1.98, 2.93, 29.66], [4.02, 4.18, 29.77]], "relaxed_positions_A": [[4.16, 5.47, 7.23], [2.08, 4.23, 6.56], [2.08, 2.93, 8.78], [0.0, 1.47, 8.88], [0.0, 5.87, 10.98], [2.08, 4.38, 10.92], [2.08, 2.94, 13.02], [0.0, 1.47, 13.02], [0.0, 0.0, 15.11], [2.08, 4.41, 15.11], [2.08, 2.94, 17.19], [0.0, 1.47, 17.19], [0.0, 0.0, 19.27], [2.08, 4.41, 19.27], [2.08, 2.94, 21.35], [0.0, 1.47, 21.35], [-0.01, 5.87, 23.41], [2.07, 4.4, 23.46], [2.02, 2.97, 25.59], [4.11, 1.49, 25.46], [0.18, 5.77, 27.37], [2.31, 4.15, 27.85], [4.04, 5.73, 39.31], [1.96, 1.31, 39.54], [1.96, 5.73, 37.43], [4.04, 1.31, 37.47], [4.04, 5.73, 35.51], [1.96, 1.31, 35.52], [1.96, 5.74, 33.55], [4.04, 1.3, 33.58], [4.02, 5.74, 31.63], [1.95, 1.29, 31.54], [1.74, 5.68, 29.52], [3.98, 1.4, 29.65], [4.04, 2.78, 39.31], [1.96, 4.25, 39.54], [1.96, 2.78, 37.43], [4.04, 4.25, 37.47], [4.04, 2.78, 35.51], [1.96, 4.25, 35.52], [1.96, 2.77, 33.55], [4.04, 4.26, 33.58], [4.06, 2.75, 31.68], [1.96, 4.28, 31.62], [1.99, 2.9, 29.66], [4.04, 4.17, 29.78]], "largest_force_eV_per_A": 0.015}, "notes_on_the_results": {"warnings": ["The Fermi level has reached r²SCAN's own conduction band, whose carriers hold it back, so the barriers are less sure. The edges are read just behind the relaxed atoms.", "A negative barrier's size isn't reliable, since the edges were corrected after the charge had settled, and the k-mesh misses the band's extremum. It means that there is little or no barrier, and that the other is about the gap."]}, "run_times": ["structure search with the learned potential PET-MAD and D3 (46 atoms): 79 s on 16 vCPUs (AMD EPYC).", "r²SCAN+rVV10 potentials and edges of a bulk crystal in our DFT code (2 atoms): 13 s on 16 vCPUs (Intel Xeon).", "HSE06 band edges of a bulk crystal in our DFT code (2 atoms): 19 s on 16 vCPUs (Intel Xeon).", "r²SCAN+rVV10 relaxation of a slab in our DFT code, 3 runs (22 to 46 atoms): 20 to 90 s each on 16 vCPUs (AMD EPYC, Intel Xeon).", "r²SCAN+rVV10 single point of a slab in our DFT code, 3 runs (22 to 46 atoms): 18 to 78 s each on 16 vCPUs (AMD EPYC)."]}